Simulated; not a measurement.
{"subject": "Diffusion of O along the coincidence interface of Ru(0001) with TiN(001)", "series": ["Solutes and the host's own atoms diffusing along the coincidence interface of Ru(0001) with TiN(001), in which the moving element changes", "Diffusion of O along interfaces of Ru (hcp), in which the liner or cap changes"], "method": "Plane-wave PAW r²SCAN, at a cutoff of 540 eV, with no spin–orbit coupling, zero-point energy, tunnelling or entropy. The periodic cell has 184 sites and one defect, 9.8 Å from its images. Its size is fixed, as are the atoms at its second interface, 12.9 Å away through the Ru and 8.6 Å on the other side. The perfect crystal's cell has 96 sites, and meshes that are about as dense. A learned potential proposed the defect's forms and the hops between them, some of several atoms at once, from 4.5 Å into the Ru, where heights are negative, to 1.0 Å beyond the interface. The guest wasn't tried on the sites of the TiN or inside that, where it may lie lower. An optimiser of ours then relaxed on r²SCAN's forces the forms that might be lowest, and the forms and saddles of the lowest routes, aiming at 0.03 eV/Å, on 4 k-points and with a Gaussian smearing of 0.25 eV. Those runs had no spin. For some lesser hop it found only a path that stays under the route's top, and no saddle. Hops in which atoms pass from site to site in a ring round the cell were left out. Each relaxed hop was traced from end to end, in steps that move no atom by more than about 1 Å, so a short one may have no points but its ends and its top. No frequencies were calculated. Each energy is a single point on 26 k-points, with a search for lower electronic states, extrapolated from a smearing of 0.15 eV. There the program solves a few k-points and interpolates to the rest, and the search's trials take a coarser mesh. The other methods are such single points on r²SCAN's deciding structures, on 26 k-points, scaled to their own volume of Ru: PBEsol (510 eV, lengths × 0.9954) and RPBE (510 eV, lengths × 1.0116). Lengths, charges and moments are r²SCAN's. A route is a chain of hops that carries O on without end, at least partly along the named direction, and its migration barrier is its highest point over that defect's lowest form. Each activation energy counts from the lowest state in its own cell, so where the interface binds the mover it can have a higher one than the crystal and still carry more. An activation energy adds the cost of forming that defect from the lowest state of O in the same cell, with the host's atoms taken from or given to the perfect crystal. O was made to travel only as an interstitial.", "known_errors": "In random cases without a gap, a second search, twice as hard and on another potential, changed the easiest direction's value by 0.03 eV on average (2% of the mean value), and by over 0.1 eV in 4 of 32, and the other direction's by 0.02 eV on average (1% of the mean value), and by over 0.1 eV in 3 of 32. In tests, mostly of metals' grain boundaries, a new search in a cell of about twice the area changed the easiest direction's value by 0.15 eV on average (8% of the mean value), and by over 0.1 eV in 7 of 12, and the other direction's by 0.13 eV on average (6% of the mean value), and by over 0.1 eV in 3 of 11. One ordered boundary or interface at 0 K isn't a real one, which is more disordered and has many routes.", "lab_check": "This sort missed its lab check, of activation energies along wires' interfaces. Differences between liners or caps were off by 0.39 eV, or 128% of their measured size. Real liners and caps are often amorphous, and ours are crystals.", "clean_interface": {"method": "r²SCAN", "surface_cells_of_wire_and_partner": [16, 11], "angle_between_their_shortest_lattice_vectors_deg": 4.3, "wire_strain_percent": 0, "partner_principal_strains_percent": [3.1, -0.2], "wire_thickness_A": 12.9, "partner_thickness_A": 8.6, "wire_atoms_in_a_full_layer": 16, "wire_atoms_added_at_the_interface": 0, "wires_outer_layers": [{"atoms": 16, "spacing_from_the_partners_first_layer_A": 2.24}], "pairs_across_the_interface": {"Ru-N": {"shortest_A": 2.16, "within_2.6_A": {"pairs_per_nm2": 9.9, "mean_A": 2.26}}, "Ru-Ti": {"shortest_A": 2.44, "within_3.67_A": {"pairs_per_nm2": 48.4, "mean_A": 3.01}}}, "work_of_separation_J_m2": 2.11, "work_of_parting_one_layer_within_the_wire_J_m2": 4.99, "found_by": "learned potentials' searches over translations and the number of the wire's atoms, with the lowest forms relaxed in r²SCAN. The orientation and termination were chosen, and the interface was kept sharp."}, "in_the_perfect_crystal": [{"defect": "O on a site", "searched": {"PET-MAD": {"starts": 5, "forms": 1}, "r²SCAN": {"forms": 1}}, "forms": [{"form": "A", "O": {"neighbours_A": {"Ru": [1.97, 1.97, 1.97]}, "next_atom_beyond_those_A": 2.92, "Voronoi_volume_A3": 13.0, "from_the_nearest_Ru_site_A": 1.0, "Bader_charge_e": -0.89}, "over_the_lowest_form_eV": {"r²SCAN": 0.0}}], "lowest_form_over_the_lowest_state_of_O_here_eV": {"r²SCAN": 0.29, "PBEsol": 0.32, "RPBE": 0.17}}, {"defect": "O as an interstitial", "searched": {"PET-MAD": {"starts": 23, "forms": 2, "paths": 17}, "r²SCAN": {"forms": 2, "paths": 1, "further_tops_looked_at": 1}}, "forms": [{"form": "A", "O": {"neighbours_A": {"Ru": [1.87, 1.9, 1.91, 1.91]}, "next_atom_beyond_those_A": 2.8, "Voronoi_volume_A3": 9.8, "Bader_charge_e": -0.98}, "over_the_lowest_form_eV": {"r²SCAN": 0.0}}, {"form": "B", "O": {"neighbours_A": {"Ru": [1.97, 1.97, 1.97, 2.15, 2.15, 2.15]}, "next_atom_beyond_those_A": 3.27, "Voronoi_volume_A3": 8.8, "Bader_charge_e": -1.05}, "over_the_lowest_form_eV": {"r²SCAN": 0.46}}], "lowest_form_over_the_lowest_state_of_O_here_eV": {"r²SCAN": 0.0, "PBEsol": 0.0, "RPBE": 0.0}, "main_hops": [{"hop": 1, "between_forms": ["B", "B"], "atoms_that_move_A": [["O", 2.13]], "O_at_the_top": {"neighbours_A": {"Ru": [1.84, 1.84, 1.84]}, "next_atom_beyond_those_A": 2.68, "Voronoi_volume_A3": 9.6, "Bader_charge_e": -0.95}, "top_over_its_two_ends_eV": {"r²SCAN": [0.67, 0.67]}, "top_over_the_lowest_form_eV": {"r²SCAN": 1.13}}], "lowest_route_in_any_direction": {"hops_in_a_repeat": 2, "repeat_A": 4.26, "highest_hop": 1, "migration_barrier_eV": {"r²SCAN": 1.13, "PBEsol": 1.04, "RPBE": 0.99}}}], "at_the_interface": [{"defect": "O on a site", "searched": {"PET-MAD": {"starts": 48, "forms": 35}, "r²SCAN": {"forms": 5}}, "forms": [{"form": "A", "O": {"height_A": -0.85, "neighbours_A": {"Ti": [1.88], "Ru": [2.04, 2.1]}, "next_atom_beyond_those_A": 2.59, "Voronoi_volume_A3": 12.2, "from_the_nearest_Ru_site_A": 1.03, "Bader_charge_e": -1.07}, "over_the_lowest_form_eV": {"r²SCAN": 0.0}}, {"form": "B", "O": {"height_A": -1.08, "neighbours_A": {"Ti": [1.92], "Ru": [2.09, 2.09, 2.26]}, "next_atom_beyond_those_A": 2.76, "Voronoi_volume_A3": 11.9, "from_the_nearest_Ru_site_A": 0.93, "Bader_charge_e": -1.09}, "over_the_lowest_form_eV": {"r²SCAN": 0.05}}], "lowest_form_over_the_lowest_state_of_O_here_eV": {"r²SCAN": 0.0, "PBEsol": 0.0, "RPBE": 0.0}}, {"defect": "O as an interstitial", "searched": {"PET-MAD": {"starts": 224, "forms": 103, "paths": 820}, "r²SCAN": {"forms": 26, "paths": 24, "further_tops_looked_at": 3}}, "forms": [{"form": "A", "O": {"height_A": -0.58, "neighbours_A": {"Ti": [1.91], "Ru": [1.94, 1.96, 1.97]}, "next_atom_beyond_those_A": 2.7, "Voronoi_volume_A3": 10.0, "Bader_charge_e": -1.08}, "over_the_lowest_form_eV": {"r²SCAN": 0.0}}, {"form": "B", "O": {"height_A": -0.59, "neighbours_A": {"Ti": [1.92], "Ru": [1.93, 1.96, 1.97]}, "next_atom_beyond_those_A": 2.66, "Voronoi_volume_A3": 10.0, "Bader_charge_e": -1.07}, "over_the_lowest_form_eV": {"r²SCAN": 0.06}}, {"form": "C", "O": {"height_A": -0.5, "neighbours_A": {"Ti": [1.9], "Ru": [1.93, 1.95, 1.96]}, "next_atom_beyond_those_A": 2.52, "Voronoi_volume_A3": 9.6, "Bader_charge_e": -1.07}, "over_the_lowest_form_eV": {"r²SCAN": 0.26}}, {"form": "D", "O": {"height_A": -0.29, "neighbours_A": {"Ru": [1.96, 1.98, 1.99], "Ti": [1.97, 2.16], "N": [2.35, 2.36]}, "next_atom_beyond_those_A": 3.13, "Voronoi_volume_A3": 8.7, "Bader_charge_e": -1.09}, "over_the_lowest_form_eV": {"r²SCAN": 0.29}}, {"form": "E", "O": {"height_A": -0.57, "neighbours_A": {"Ru": [1.92, 1.95, 1.96], "Ti": [1.93]}, "next_atom_beyond_those_A": 2.48, "Voronoi_volume_A3": 9.8, "Bader_charge_e": -1.06}, "over_the_lowest_form_eV": {"r²SCAN": 0.32}}, {"form": "F", "O": {"height_A": -0.4, "neighbours_A": {"Ru": [1.91, 1.93, 1.97], "Ti": [1.96]}, "next_atom_beyond_those_A": 2.26, "Voronoi_volume_A3": 9.0, "Bader_charge_e": -1.05}, "over_the_lowest_form_eV": {"r²SCAN": 0.49}}, {"form": "G", "O": {"height_A": -0.33, "neighbours_A": {"Ru": [1.9, 1.98, 1.98], "Ti": [2.08, 2.19], "N": [2.17]}, "next_atom_beyond_those_A": 2.52, "Voronoi_volume_A3": 8.7, "Bader_charge_e": -1.06}, "over_the_lowest_form_eV": {"r²SCAN": 0.6}}, {"form": "H", "O": {"height_A": -0.4, "neighbours_A": {"Ru": [1.91, 2.0, 2.01], "Ti": [2.05, 2.22], "N": [2.2]}, "next_atom_beyond_those_A": 2.59, "Voronoi_volume_A3": 9.1, "Bader_charge_e": -1.08}, "over_the_lowest_form_eV": {"r²SCAN": 0.61}}, {"form": "I", "O": {"height_A": -0.48, "neighbours_A": {"Ru": [1.91, 1.96, 2.02], "Ti": [1.98], "N": [2.25]}, "next_atom_beyond_those_A": 2.61, "Voronoi_volume_A3": 9.5, "Bader_charge_e": -1.05}, "over_the_lowest_form_eV": {"r²SCAN": 0.66}}], "lowest_form_over_the_lowest_state_of_O_here_eV": {"r²SCAN": 0.24, "PBEsol": 0.3, "RPBE": 0.26}, "main_hops": [{"hop": 1, "between_forms": ["F", "E"], "atoms_that_move_A": [["O", 1.65]], "O_at_the_top": {"height_A": -0.13, "neighbours_A": {"Ti": [1.93, 2.02], "Ru": [1.94, 1.95]}, "next_atom_beyond_those_A": 2.27, "Voronoi_volume_A3": 8.7, "Bader_charge_e": -1.09}, "top_over_its_two_ends_eV": {"r²SCAN": [0.97, 1.13]}, "top_over_the_lowest_form_eV": {"r²SCAN": 1.46}}, {"hop": 2, "between_forms": ["B", "G"], "atoms_that_move_A": [["O", 1.49]], "O_at_the_top": {"height_A": -0.48, "neighbours_A": {"Ru": [1.86, 1.9], "Ti": [1.96]}, "next_atom_beyond_those_A": 2.31, "Voronoi_volume_A3": 9.6, "Bader_charge_e": -1.05}, "top_over_its_two_ends_eV": {"r²SCAN": [1.41, 0.87]}, "top_over_the_lowest_form_eV": {"r²SCAN": 1.46}}, {"hop": 3, "between_forms": ["H", "C"], "atoms_that_move_A": [["O", 1.48]], "O_at_the_top": {"height_A": -0.48, "neighbours_A": {"Ru": [1.87, 1.91], "Ti": [1.96]}, "next_atom_beyond_those_A": 2.26, "Voronoi_volume_A3": 9.8, "Bader_charge_e": -1.05}, "top_over_its_two_ends_eV": {"r²SCAN": [0.93, 1.28]}, "top_over_the_lowest_form_eV": {"r²SCAN": 1.54}}, {"hop": 4, "between_forms": ["D", "I"], "atoms_that_move_A": [["O", 1.62]], "O_at_the_top": {"height_A": -0.24, "neighbours_A": {"Ti": [1.87], "Ru": [1.88, 1.96], "N": [2.15]}, "next_atom_beyond_those_A": 2.41, "Voronoi_volume_A3": 9.2, "Bader_charge_e": -1.06}, "top_over_its_two_ends_eV": {"r²SCAN": [1.31, 0.94]}, "top_over_the_lowest_form_eV": {"r²SCAN": 1.6}}], "lowest_route_along_[2-1-10]": {"hops_in_a_repeat": 16, "repeat_A": {"[2-1-10]": 13.52, "[01-10]": 9.37}, "highest_hop": 4, "migration_barrier_eV": {"r²SCAN": 1.6, "PBEsol": 1.56, "RPBE": 1.38}}, "lowest_route_along_[01-10]": {"hops_in_a_repeat": 16, "repeat_A": {"[2-1-10]": 13.52, "[01-10]": 9.37}, "highest_hop": 4, "migration_barrier_eV": {"r²SCAN": 1.6, "PBEsol": 1.56, "RPBE": 1.38}}}], "result": {"in the perfect crystal": {"carried_in_r²SCAN_by": "O as an interstitial", "activation_energy_eV": {"r²SCAN": 1.13, "PBEsol": 1.04, "RPBE": 0.99}}, "along [2-1-10]": {"carried_in_r²SCAN_by": "O as an interstitial", "activation_energy_eV": {"r²SCAN": 1.84, "PBEsol": 1.86, "RPBE": 1.63}}, "along [01-10]": {"carried_in_r²SCAN_by": "O as an interstitial", "activation_energy_eV": {"r²SCAN": 1.84, "PBEsol": 1.86, "RPBE": 1.63}}, "segregation_energy_eV_negative_if_bound": {"r²SCAN": -2.33, "PBEsol": -2.26, "RPBE": -2.22}, "easiest_top_over_the_lowest_state_in_the_perfect_crystal_eV": {"r²SCAN": -0.49, "PBEsol": -0.4, "RPBE": -0.58}, "easiest_direction_less_the_perfect_crystal_eV": {"r²SCAN": 0.71, "PBEsol": 0.82, "RPBE": 0.65}, "agreement": "The methods agree on the sign. In r²SCAN, PBEsol and RPBE the activation energy is higher along the interface. They span 0.17 eV, or 21% of the largest.", "with_the_segregation_energy_counted": {"about": "That difference plus the segregation energy is the change in the activation energy of the flux of O, while it's dilute and in equilibrium with the perfect crystal. A strongly bound one soon fills its sites, and then gains less.", "easiest_direction_less_the_perfect_crystal_eV": {"r²SCAN": -1.62, "PBEsol": -1.44, "RPBE": -1.57}, "agreement": "The methods agree on the sign. In r²SCAN, PBEsol and RPBE that flux has a lower activation energy along the interface. They span 0.18 eV, or 11% of the largest."}, "log10_rates": {"about": "The common logarithm of (kT/h) exp(−E/kT), per second, with that activation energy as E. The prefactor is assumed, and entropies and correlation are left out, so it may be off by a few powers of ten.", "at_100_C": {"easiest direction": {"r²SCAN": -12.0, "PBEsol": -12.2, "RPBE": -9.1, "spread": 3.1}, "perfect crystal": {"r²SCAN": -2.4, "PBEsol": -1.2, "RPBE": -0.5, "spread": 1.9}}, "at_400_C": {"easiest direction": {"r²SCAN": -0.6, "PBEsol": -0.8, "RPBE": 0.9, "spread": 1.7}, "perfect crystal": {"r²SCAN": 4.7, "PBEsol": 5.4, "RPBE": 5.7, "spread": 1.0}}}}, "structures": {"of": "O as an interstitial, at the interface, relaxed in r²SCAN", "cell_A": [[-2.7043, 9.368, 0.0], [-10.8172, 0.0, 0.0], [-0.429, -0.5017, 21.4518]], "interface_at_z_A": 10.73, "symbols": "Ru Ru Ru Ru Ru Ru Ru Ru Ru Ru Ru Ru Ru Ru Ru Ru Ti N Ti N Ti N Ti N Ti N Ti N Ti N Ti N Ti N Ti N Ti N Ru Ru Ru Ru Ru Ru Ru Ru Ru Ru Ru Ru Ru Ru Ru Ru Ru Ru Ru Ru Ru Ru Ru Ru Ru Ru Ru Ru Ru Ru Ru Ru Ru Ru Ru Ru Ru Ru Ru Ru Ru Ru Ru Ru Ru Ru Ru Ru Ru Ru Ru Ru Ru Ru Ru Ru Ru Ru Ru Ru Ru Ru Ru Ru Ru Ru Ru Ru Ru Ru Ru Ru Ru Ru Ru Ru Ru Ru Ru Ru Ti N Ti N Ti N Ti N Ti N Ti N Ti N Ti N Ti N Ti N Ti N Ti N Ti N Ti N Ti N Ti N Ti N Ti N Ti N Ti N Ti N Ti N Ti N Ti N Ti N Ti N Ti N Ti N Ti N Ti N Ti N Ti N Ti N O", "lowest_form_A": [[4.21, -9.48, 20.6], [2.86, -7.13, 20.67], [1.54, -4.8, 20.66], [0.24, -2.45, 20.57], [6.92, -9.58, 20.25], [5.55, -7.2, 20.24], [4.14, -4.85, 20.28], [2.8, -2.48, 20.44], [9.62, -9.33, 20.28], [8.22, -7.12, 20.42], [6.9, -4.86, 20.42], [5.57, -2.59, 20.28], [12.5, -9.46, 20.39], [11.12, -7.08, 20.3], [9.69, -4.71, 20.25], [8.29, -2.31, 20.24], [7.96, -3.87, 18.14], [10.02, -4.31, 18.15], [10.36, -2.06, 18.19], [1.72, -2.54, 18.2], [9.64, -6.42, 18.14], [11.72, -6.84, 18.18], [1.25, -4.62, 18.24], [3.47, -5.07, 18.18], [3.83, -2.99, 18.15], [5.86, -3.33, 18.13], [11.35, -8.9, 18.15], [2.63, -9.38, 18.21], [3.11, -7.28, 18.24], [5.17, -7.6, 18.15], [5.55, -5.48, 18.12], [7.59, -5.95, 18.1], [2.13, -0.48, 18.2], [4.16, -0.77, 18.13], [7.23, -8.03, 18.11], [9.32, -8.57, 18.14], [6.25, -1.27, 18.12], [8.32, -1.77, 18.13], [3.3, -8.19, 1.19], [1.93, -5.86, 1.19], [11.4, -3.51, 1.14], [10.06, -1.17, 1.05], [6.06, -8.2, 1.05], [4.7, -5.84, 1.11], [3.35, -3.5, 1.14], [1.97, -1.16, 1.18], [8.73, -8.2, 0.97], [7.36, -5.88, 1.03], [6.02, -3.54, 1.01], [4.69, -1.2, 0.99], [11.44, -8.2, 1.01], [10.08, -5.84, 1.03], [8.73, -3.48, 1.0], [7.37, -1.14, 0.94], [4.68, -8.97, 3.23], [3.32, -6.63, 3.24], [1.96, -4.28, 3.24], [0.6, -1.95, 3.23], [7.39, -8.99, 3.14], [6.03, -6.65, 3.17], [4.68, -4.3, 3.18], [3.33, -1.95, 3.2], [10.08, -8.99, 3.15], [8.74, -6.65, 3.16], [7.39, -4.29, 3.16], [6.04, -1.95, 3.14], [12.77, -9.0, 3.21], [11.4, -6.66, 3.18], [10.06, -4.3, 3.17], [8.72, -1.95, 3.16], [3.3, -8.21, 5.38], [1.96, -5.86, 5.33], [11.43, -3.51, 5.36], [10.08, -1.18, 5.37], [6.02, -8.21, 5.3], [4.67, -5.86, 5.32], [3.32, -3.51, 5.34], [1.95, -1.17, 5.36], [8.75, -8.21, 5.26], [7.38, -5.87, 5.26], [6.02, -3.53, 5.27], [4.68, -1.18, 5.27], [11.44, -8.23, 5.32], [10.08, -5.84, 5.3], [8.76, -3.49, 5.32], [7.4, -1.17, 5.3], [4.66, -8.96, 7.52], [3.34, -6.63, 7.46], [1.98, -4.28, 7.48], [0.61, -1.95, 7.55], [7.38, -9.0, 7.34], [6.02, -6.66, 7.38], [4.66, -4.3, 7.4], [3.3, -1.94, 7.46], [10.1, -8.99, 7.46], [8.77, -6.65, 7.35], [7.41, -4.3, 7.33], [6.04, -1.98, 7.32], [12.78, -9.02, 7.57], [11.39, -6.69, 7.37], [10.08, -4.32, 7.48], [8.73, -1.96, 7.52], [3.33, -8.09, 9.66], [1.68, -6.05, 9.43], [11.49, -3.56, 9.56], [10.13, -1.33, 9.72], [6.13, -8.17, 9.52], [4.95, -5.94, 9.61], [3.34, -3.25, 9.66], [1.99, -1.07, 9.74], [8.7, -8.2, 9.4], [7.41, -5.86, 9.3], [6.06, -3.52, 9.34], [4.73, -1.17, 9.38], [11.44, -8.38, 9.85], [10.03, -5.95, 9.84], [8.62, -3.57, 9.7], [7.25, -1.21, 9.58], [1.7, -2.61, 11.9], [3.75, -3.0, 11.88], [4.08, -0.77, 11.81], [6.28, -1.23, 11.81], [3.38, -5.14, 12.05], [5.47, -5.54, 11.86], [5.79, -3.33, 11.77], [8.02, -3.78, 11.83], [8.38, -1.72, 11.85], [10.41, -2.04, 11.87], [5.08, -7.62, 11.88], [7.19, -8.07, 11.82], [7.62, -5.96, 11.78], [9.71, -6.32, 11.88], [10.11, -4.2, 11.85], [1.35, -4.66, 12.02], [9.36, -8.56, 11.81], [11.42, -8.85, 11.9], [11.78, -6.73, 11.92], [3.05, -7.24, 11.91], [2.69, -9.33, 11.87], [2.05, -0.48, 11.88], [3.78, -2.96, 13.99], [5.88, -3.39, 13.91], [6.24, -1.28, 13.93], [8.33, -1.68, 13.94], [5.53, -5.5, 13.96], [7.59, -5.94, 13.9], [7.96, -3.83, 13.92], [10.05, -4.23, 13.97], [10.42, -2.07, 13.98], [1.69, -2.54, 13.99], [7.22, -8.06, 13.93], [9.31, -8.5, 13.92], [9.67, -6.37, 13.94], [11.77, -6.79, 14.01], [1.29, -4.64, 14.04], [3.41, -5.1, 14.06], [11.4, -8.9, 13.96], [2.68, -9.35, 13.97], [3.04, -7.27, 14.02], [5.13, -7.65, 13.96], [2.06, -0.45, 13.98], [4.15, -0.84, 13.93], [5.88, -3.36, 16.02], [7.96, -3.82, 16.04], [8.33, -1.72, 16.05], [10.42, -2.12, 16.09], [7.59, -5.95, 16.01], [9.68, -6.38, 16.05], [10.04, -4.25, 16.08], [1.32, -4.68, 16.14], [1.69, -2.55, 16.09], [3.78, -2.95, 16.08], [9.31, -8.54, 16.03], [11.4, -8.93, 16.06], [11.78, -6.78, 16.11], [3.04, -7.23, 16.13], [3.41, -5.12, 16.1], [5.51, -5.51, 16.06], [2.68, -9.34, 16.09], [2.06, -0.41, 16.09], [5.14, -7.65, 16.06], [7.23, -8.07, 16.04], [4.15, -0.8, 16.04], [6.24, -1.26, 16.04], [3.23, -5.14, 10.15]], "top_of_the_easiest_route_A": [[4.21, -9.48, 20.6], [2.86, -7.13, 20.67], [1.54, -4.8, 20.66], [0.24, -2.45, 20.57], [6.92, -9.58, 20.25], [5.55, -7.2, 20.24], [4.14, -4.85, 20.28], [2.8, -2.48, 20.44], [9.62, -9.33, 20.28], [8.22, -7.12, 20.42], [6.9, -4.86, 20.42], [5.57, -2.59, 20.28], [12.5, -9.46, 20.39], [11.12, -7.08, 20.3], [9.69, -4.71, 20.25], [8.29, -2.31, 20.24], [7.96, -3.87, 18.14], [10.02, -4.31, 18.15], [10.36, -2.06, 18.19], [1.72, -2.54, 18.2], [9.64, -6.42, 18.14], [11.72, -6.84, 18.18], [1.25, -4.62, 18.24], [3.47, -5.07, 18.18], [3.83, -2.99, 18.15], [5.86, -3.33, 18.13], [11.35, -8.9, 18.15], [2.63, -9.38, 18.21], [3.11, -7.28, 18.24], [5.17, -7.6, 18.15], [5.55, -5.48, 18.12], [7.59, -5.95, 18.1], [2.13, -0.48, 18.2], [4.16, -0.77, 18.13], [7.23, -8.03, 18.11], [9.32, -8.57, 18.14], [6.25, -1.27, 18.12], [8.32, -1.77, 18.13], [3.29, -8.21, 1.18], [1.92, -5.88, 1.18], [11.38, -3.53, 1.13], [10.05, -1.18, 1.04], [6.05, -8.22, 1.05], [4.7, -5.86, 1.11], [3.34, -3.51, 1.13], [1.96, -1.17, 1.17], [8.72, -8.21, 0.97], [7.35, -5.89, 1.02], [6.01, -3.55, 1.0], [4.68, -1.21, 0.99], [11.43, -8.21, 1.01], [10.07, -5.86, 1.02], [8.72, -3.5, 1.0], [7.36, -1.16, 0.95], [4.66, -8.99, 3.22], [3.31, -6.66, 3.23], [1.94, -4.31, 3.22], [0.58, -1.97, 3.22], [7.38, -9.01, 3.15], [6.01, -6.68, 3.16], [4.66, -4.32, 3.17], [3.31, -1.97, 3.19], [10.06, -9.01, 3.15], [8.72, -6.68, 3.15], [7.38, -4.32, 3.16], [6.02, -1.98, 3.13], [12.74, -9.02, 3.21], [11.38, -6.69, 3.18], [10.04, -4.33, 3.16], [8.7, -1.98, 3.15], [3.27, -8.24, 5.35], [1.92, -5.92, 5.3], [11.38, -3.54, 5.33], [10.05, -1.2, 5.35], [6.0, -8.25, 5.3], [4.65, -5.9, 5.31], [3.28, -3.55, 5.3], [1.92, -1.2, 5.34], [8.73, -8.24, 5.27], [7.36, -5.92, 5.24], [6.01, -3.56, 5.26], [4.65, -1.22, 5.26], [11.41, -8.24, 5.35], [10.07, -5.89, 5.32], [8.73, -3.52, 5.31], [7.38, -1.2, 5.3], [4.62, -9.0, 7.5], [3.3, -6.67, 7.46], [1.9, -4.35, 7.39], [0.57, -1.98, 7.51], [7.35, -9.05, 7.34], [5.99, -6.7, 7.35], [4.62, -4.35, 7.34], [3.25, -1.99, 7.4], [10.07, -9.03, 7.5], [8.73, -6.7, 7.38], [7.42, -4.38, 7.3], [6.03, -2.01, 7.32], [12.75, -9.06, 7.58], [11.39, -6.72, 7.49], [10.04, -4.36, 7.47], [8.69, -1.99, 7.52], [3.32, -8.12, 9.65], [1.96, -5.88, 9.48], [11.43, -3.59, 9.49], [10.1, -1.37, 9.73], [6.05, -8.22, 9.48], [4.68, -5.93, 9.54], [3.1, -3.58, 9.43], [1.97, -1.14, 9.75], [8.63, -8.26, 9.43], [7.34, -5.92, 9.32], [6.15, -3.58, 9.25], [4.62, -1.23, 9.36], [11.42, -8.38, 9.76], [10.03, -5.97, 9.78], [8.62, -3.61, 9.69], [7.19, -1.23, 9.64], [1.72, -2.58, 11.89], [3.67, -2.78, 12.23], [4.07, -0.77, 11.87], [6.3, -1.23, 11.83], [3.44, -4.98, 11.84], [5.51, -5.53, 11.88], [5.91, -3.3, 11.94], [8.04, -3.77, 11.85], [8.39, -1.71, 11.86], [10.42, -2.03, 11.89], [5.11, -7.57, 11.84], [7.23, -8.05, 11.83], [7.67, -5.92, 11.78], [9.74, -6.29, 11.86], [10.14, -4.19, 11.85], [1.37, -4.63, 11.99], [9.39, -8.54, 11.82], [11.44, -8.82, 11.88], [11.83, -6.7, 11.84], [3.08, -7.23, 11.87], [2.69, -9.34, 11.87], [2.06, -0.45, 11.87], [3.77, -2.98, 14.06], [5.9, -3.37, 13.97], [6.26, -1.22, 13.96], [8.35, -1.66, 13.95], [5.52, -5.51, 13.95], [7.62, -5.92, 13.91], [8.01, -3.84, 13.96], [10.08, -4.22, 13.96], [10.43, -2.06, 13.99], [1.67, -2.51, 14.03], [7.24, -8.02, 13.93], [9.33, -8.47, 13.92], [9.71, -6.36, 13.93], [11.8, -6.77, 13.97], [1.33, -4.64, 14.02], [3.44, -5.08, 13.98], [11.43, -8.87, 13.95], [2.69, -9.32, 13.97], [3.06, -7.21, 13.97], [5.15, -7.63, 13.94], [2.06, -0.41, 13.99], [4.17, -0.78, 13.98], [5.91, -3.35, 16.04], [7.97, -3.82, 16.05], [8.34, -1.7, 16.05], [10.43, -2.11, 16.1], [7.61, -5.94, 16.02], [9.69, -6.38, 16.05], [10.05, -4.25, 16.07], [1.34, -4.67, 16.13], [1.68, -2.54, 16.12], [3.78, -2.94, 16.12], [9.33, -8.52, 16.03], [11.41, -8.92, 16.06], [11.79, -6.77, 16.1], [3.05, -7.21, 16.11], [3.41, -5.12, 16.12], [5.51, -5.5, 16.06], [2.68, -9.32, 16.08], [2.06, -0.4, 16.1], [5.14, -7.63, 16.06], [7.23, -8.06, 16.04], [4.16, -0.78, 16.06], [6.25, -1.25, 16.05], [4.74, -3.46, 10.49]]}, "run_times": ["search for forms and paths on the learned potential PET-MAD, 17 runs (96 to 185 atoms): 2 to 3,758 s each on 8 vCPUs (AMD EPYC, Intel Xeon).", "search for forms and paths on the learned potential PET-MAD (185 atoms): 8,520 s on 16 vCPUs (AMD EPYC).", "r²SCAN relaxations of forms, paths and saddles in the DFT code, 62 runs (184 to 185 atoms): 242 to 8,343 s each on 16 vCPUs (AMD EPYC, AMD EPYC 9755, Intel Xeon, Intel Xeon 6975P-C, Intel Xeon Platinum 8175M).", "r²SCAN single point, with a search for lower electronic states, in the DFT code, 17 runs (97 to 185 atoms): 39 to 61 s each on one H100.", "PBEsol stresses of the perfect crystal, for its lattice, in the DFT code (2 atoms): 13 s on 16 vCPUs (AMD EPYC).", "PBEsol single point, with a search for lower electronic states, in the DFT code, 6 runs (184 to 185 atoms): 30 to 36 s each on one H100.", "RPBE stresses of the perfect crystal, for its lattice, in the DFT code (2 atoms): 13 s on 16 vCPUs (AMD EPYC).", "RPBE single point, with a search for lower electronic states, in the DFT code, 6 runs (184 to 185 atoms): 32 to 36 s each on one H100.", "r²SCAN relaxations of forms, paths and saddles in the DFT code, 4 runs (96 to 97 atoms): 68 to 627 s each on 8 vCPUs (AMD EPYC).", "r²SCAN single point, with a search for lower electronic states, in the DFT code, 2 runs (96 atoms): 357 s each on 16 vCPUs (AMD EPYC).", "PBEsol single point, with a search for lower electronic states, in the DFT code, 4 runs (96 to 97 atoms): 311 to 386 s each on 8 vCPUs (AMD EPYC).", "RPBE single point, with a search for lower electronic states, in the DFT code, 4 runs (96 to 97 atoms): 366 to 413 s each on 8 vCPUs (AMD EPYC).", "r²SCAN single point, with a search for lower electronic states, in the DFT code, 2 runs (97 atoms): 35 to 36 s each on one H200."]}